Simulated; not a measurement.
{"series": "Adsorption of HfCl4 on bare silicides and aluminides, beyond DFT", "what_changes": "the compound", "about": "These values are gathered from the members' own records, and the series may have further members that aren't given here. A pair of members is compared in the methods that have both. The methods disagree on it if two put it in opposite orders, each by more than any stated margin, and it's otherwise too close to tell if one is within that margin. Signs are counted likewise. A percentage is null where the mean size is within the margin. Agreement between methods doesn't show that they're right.", "quantities": [{"quantity": "adsorption energy, in eV", "methods_and_checks": ["Plane-wave PAW DFT, with one adsorbate in a periodic slab's cell. A learned potential proposed the poses, r²SCAN+rVV10 relaxed the best, and the other functionals took its lowest structure, which they relaxed again on metals and left as it was elsewhere, so another form may be lower in them. Each value is for the lowest structure found in which the adsorbate stays whole, counted from the clean slab and the free adsorbate, and is negative for binding. A member that reacted in every start, or in effect in its lowest structure, is missing. Reactions weren't searched for and no barrier was calculated, so a member with no remark on a lower product may be only metastable too. Members can also differ in their cell, as each one's coverage shows, and unlike surfaces in their slab's thickness and in how fully they're ended. The methods beyond DFT are single points on r²SCAN+rVV10's structures. The RPA takes the whole slab and PBEsol's orbitals, and rSE adds renormalised single excitations. A CCSD(T)-corrected value is RPA+rSE's on the slab, or failing that r²SCAN+rVV10's, plus CCSD(T)'s difference from it on a capped cluster."], "members": [{"member": "bare C54-TiSi₂(001)", "note": "0.6 per nm²; Hf bonded to the surface's Si at 2.61 Å, with 1 Hf–Cl bond much stretched; counted from a metastable form of the clean slab; in r²SCAN+rVV10 its class is unchecked against measurements; its own record has a doubt; in RPA its class is unchecked against measurements", "RPA": -3.22, "r²SCAN+rVV10": -3.5, "rev-vdW-DF2": -3.35, "optB88-vdW": -3.37}, {"member": "bare NiSi(010), in the setting Pnma, whose b is the shortest axis", "note": "0.9 per nm²; Hf bonded to the surface's Ni at 2.42 Å; counted from a metastable form of the clean slab; in r²SCAN+rVV10 its class is unchecked against measurements; its own record has a doubt; in RPA its class is unchecked against measurements", "RPA": -1.69, "r²SCAN+rVV10": -2.07, "rev-vdW-DF2": -1.69, "vdW-DF2": -0.49}], "agreement": {"margin": 0.05, "all methods": {"on_each_member's_sign": {"agree": 2, "disagree": 0}, "on_each_pair's_order": {"agree": 1, "disagree": 0}}, "r²SCAN+rVV10 against RPA": {"on_each_member's_sign": {"agree": 2, "disagree": 0}, "on_each_pair's_order": {"agree": 1, "disagree": 0}, "mean_difference": -0.33, "mean_absolute_difference_as_percent_of_the_mean_size": 13.4, "mean_absolute_difference_in_changes_between_members_as_percent_of_their_mean_size": 6.5}, "rev-vdW-DF2 against RPA": {"on_each_member's_sign": {"agree": 2, "disagree": 0}, "on_each_pair's_order": {"agree": 1, "disagree": 0}, "mean_difference": -0.065, "mean_absolute_difference_as_percent_of_the_mean_size": 2.6, "mean_absolute_difference_in_changes_between_members_as_percent_of_their_mean_size": 8.5}}}]}